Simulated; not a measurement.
{"formula": "CuPdP2O7", "space_group": "C2/c", "property": "effective masses", "method": {"name": "r²SCAN without spin–orbit coupling or phonons, as the bare bands' conductivity masses, averaged over each edge's carriers at 300 K", "program": "The DFT code and BoltzTraP2 26.3.1", "known_error": "We have no test on magnets or on bands as narrow as its holes', whose masses depend strongly on the functional, and whose real carriers often hop as small polarons."}, "notes": ["A carrier's mass is the harmonic mean over directions.", "The distance to the next band is the least at one k-point, among the states within 0.1 eV of the edge.", "A density-of-states mass is that of one band with both spins which would hold as many carriers.", "The moments are held in their order, which a real crystal may have lost at 300 K. Another order, even of nearly the same energy, can halve or double a heavy mass.", "Coordinates of k are in the reciprocal axes of the conventional cell.", "The remaining notes are on the crystal's structure and ground state.", "r²SCAN can choose the wrong magnetic order, or give one to a crystal that really has none."], "caution": "Some of these results are doubtful; see the notes after them.", "structure": {"cell": {"a": 12.946, "b": 5.159, "c": 8.129, "beta": 99.37}, "sites": [["Cu", "4c", 0.25, 0.25, 0], ["Pd", "4a", 0, 0, 0], ["P", "8f", 0.1116, 0.3724, 0.2659], ["O", "4e", 0, 0.5142, 0.25], ["O", "8f", 0.1128, 0.265, 0.0869], ["O", "8f", 0.1155, 0.161, 0.3966], ["O", "8f", 0.1943, 0.4232, 0.8005]], "relaxed_in": "r²SCAN", "starting_structure": "a guess, made by putting other elements into another crystal's structure, and relaxing or resizing it with learned potentials"}, "values": {"electron_mass_mₑ": 2.2, "electron_masses_by_direction_mₑ": {"at 6° from [101]": 1.5, "along b": 2.7, "at 20° from [10−1]": 3.1}, "electron_density_of_states_mass_mₑ": 1.9, "effective_density_of_conduction_states_at_300_K_per_cm3": 6.8e+19, "conduction_bottom_at": "near k = (0.63, 0, −0.45)", "distance_to_the_next_conduction_band_of_its_spin_eV": 0.0, "distance_to_the_conduction_bottom_of_the_other_spin_eV": 0.8, "hole_mass_mₑ": 5.1, "hole_masses_by_direction_mₑ": {"at 5° from c": 2.3, "along b": 12, "at 5° from the normal to the bc plane": 14}, "hole_density_of_states_mass_mₑ": 4.0, "effective_density_of_valence_states_at_300_K_per_cm3": 2e+20, "valence_top_at": "Γ", "distance_to_the_next_valence_band_of_its_spin_eV": 0.01, "distance_to_the_valence_top_of_the_other_spin_eV": 0.05}, "ground_state": {"method": "r²SCAN", "program": "dft", "energy_above_hull_meV_per_atom": 0, "magnetic_order": "ferromagnetic", "kind_of_order_is_decided_in_this_method": false}, "notes_on_the_results": {"notes": ["The gap of these bands, 1.02 eV, is well under HSE06's, 3.16, but HSE06 can overstate the gaps of such compounds, so either may be the nearer.", "The remaining notes are on the crystal's structure and ground state.", "The magnetic order is undecided, since the lowest states are too close to rank with confidence.", "The gap depends on the order: in r²SCAN and on the same k-points, another state, with opposed spins and no net moment, has a gap that is 0.17 eV wider.", "Without a U, the gap in r²SCAN of a compound with moments on an open d shell can be several times too narrow."]}, "run_times": {"this_property": ["r²SCAN single point with band energies, 7 runs (22 atoms, 160 k-points, spin-polarised): from 18 s (bands at 1 k-point) to 62 s (bands at 320 k-points) on 16 vCPUs (AMD EPYC), summing to 4.4 min.", "BoltzTraP2, band interpolation and Boltzmann transport (22 atoms, 12 bands, 566 irreducible k-points): 27 s on 4 vCPUs (AMD EPYC).", "Together these used 72 vCPU-minutes."]}}